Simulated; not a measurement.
{"material": "Pm-3m RuAl(111) on P6₃mc ZnS(0001)A [4H polytype]", "family": "metals on semiconductors and insulators", "design": {"substrate": "ZnS P6_3mc", "film": "RuAl", "fit": 1}, "method": "One abrupt interface between two stoichiometric slabs in vacuum, at 0 K, with the film strained to the substrate. Indices are on the axes of each space group's standard setting. Each crystal was relaxed beforehand in r²SCAN+rVV10 in VASP. The learned potential PET-MAD ranked its faces and endings, and with D3 chose the arrangement, and but for magnetic metals and some other magnets set the film's thinning and inner displacements and each slab's far face, which DFT holds as they are. r²SCAN+rVV10 in our DFT code (PAW, 480 eV, dipole correction) relaxed up to 6 Å on each side of the interface, and the same atoms of each slab alone, for up to three pairs of endings. The values are those of the pair with the highest work of separation less the cost of its two cuts, which is the potential's less what the bare slabs gain in DFT. Band edges are those of the unstrained bulk crystals in HSE06, plus any spin–orbit shift from r²SCAN in VASP, lined up by the atoms' potentials in each slab's middle, and followed to the interface along any field there.", "check_against_measurements": {"summary": "The barriers were compared with published measurements on 249 pairs, whatever face was measured and with a pair's two barriers related by its measured gap, and were 0.45 eV off for electrons and 0.53 for holes (root mean square), with the largest misses on wide gaps. Their differences between two substrates under one metal beat predicting none, though for electrons only narrowly without the gaps of over 5 eV, but those between two metals on one substrate didn't: they were 0.44 eV off against 0.38, though 70% of those measured at 0.2 eV or more had the right sign. The works were compared with those of 62 pairs, mostly from liquid drops on ceramics or glass and then raised by 28% (the median by which the solid metals' calculated surface energies exceed their liquids' measured surface tensions), and were 0.76 J/m² too high on average, most of all on nitrides, SiC and diamond, and their differences were worse than predicting none (1.04 against 0.54 J/m²). The dipole is unchecked. Where two metals' barriers were calculated to differ by 0.65 eV or more, the measured difference was typically a third of that, so a ranking of metals is the calculation's, and may not hold in real contacts. The 25 electron barriers that were calculated at 0.6 eV or less, with 1.5 eV or more for holes, were 0.5 eV too low on average. About a fifth of the library was added after this comparison: most of its magnets, ordered alloys and semimetals, every crystal of over 24 atoms, and those with Pr, Nd or a noble gas. Eleven electron barriers with those metals, seven of them Cr's, were then 0.77 eV off, or 0.43 without Cr on BN, which was 2.2 eV too low. Three more were stopped unfinished.", "properties": {"electron barrier": {"bar": "missed, with an error in a change of substrate of 0.63 eV, against a bar of 0.40 and 1.31 for predicting no change", "least_change_taken_as_resolved": "0.65 eV"}, "hole barrier": {"bar": "missed, with an error in a change of substrate of 0.80 eV, against a bar of 0.40 and 1.71 for predicting no change", "least_change_taken_as_resolved": "0.8 eV"}}, "failed": {"a barrier's change between two metals on one substrate": "an error of 0.44 eV, against a bar of 0.40 and 0.38 for predicting no change", "work of separation": "an error in a change of 1.04 J/m², against a bar of 0.45 and 0.54 for predicting no change"}}, "warnings": ["Nothing tests how far the two crystals would react in time, or whether this interface could be grown. Other faces, endings or oxygen contents can give very different values."], "caution": "Some of these results are doubtful; see the notes after them.", "substrate": {"formula": "ZnS", "space_group": "P6_3mc", "lattice_lengths_A": [3.796, 3.796, 12.425], "face": "(0001)A", "cells_in_the_ending": 4, "outer_planes_before_relaxing": "S, Zn₄ at 2.3 Å", "on_the_relaxed_bare_face": "each element's outermost atom lies at a depth of 0.0 Å for S and 1.4 Å for Zn", "hse06_gap_eV": 3.44, "r2scan_rvv10_gap_without_spin_orbit_coupling_eV": 2.73, "spin_orbit_coupling_included": true, "bare_ionisation_energy_eV": 6.93, "bare_electron_affinity_eV": 3.48}, "film": {"formula": "RuAl", "space_group": "Pm-3m", "lattice_lengths_A": [2.979, 2.979, 2.979], "face": "(111)", "cells_in_the_ending": 1, "outer_planes_before_relaxing": "Ru, Al at 0.9 Å, Ru at 1.7 Å, Al at 2.6 Å", "on_the_relaxed_bare_face": "each element's outermost atom lies at a depth of 0.0 Å for Ru and 0.5 Å for Al", "note": "The lattice lengths are the unstrained crystal's, and the bare levels the strained film's.", "bare_work_function_eV": 4.74}, "fit": "3 cells of RuAl(111) on 4 of ZnS(0001)A, with [11-2] along [11-20], in 49.9 Å² and 106 atoms; the film is strained by +4.0% and +4.0% in the plane and −2.0% along its normal", "values": {"electron_barrier_eV": 1.6, "hole_barrier_eV": 1.84, "work_of_separation_J_per_m2": 2.29, "shortest_distance_across_A": 2.15, "interface_dipole_eV": -0.35}, "standard_errors": {"electron_barrier_eV": 0.04, "hole_barrier_eV": 0.04, "interface_dipole_eV": 0.03}, "definitions": {"electron_barrier_eV": "The substrate's conduction edge less the Fermi level.", "hole_barrier_eV": "The Fermi level less the substrate's valence edge.", "work_of_separation_J_per_m2": "The energy to part the interface into two relaxed slabs, with the film still strained.", "shortest_distance_across_A": "The shortest distance between an atom of the substrate and one of the film.", "interface_dipole_eV": "How far joining raises the film's levels against the substrate's, from where a common vacuum level puts them.", "standard_errors": "Rough allowances for tied endings, a field in a slab, charge in r²SCAN's bands or a semimetal's gap on the k-mesh. They aren't statistical, and leave out the method's own error."}, "search": ["the learned potential PET-MAD, with D3's dispersion, relaxed 32 placings of 4 pairs of endings, and has a work of separation of 2.42 J/m² for this one", "ZnS(0001)A is made neutral by a partly filled outer plane, and ends, before relaxing and in 4 cells of its face, in S, Zn₄ at 2.3 Å", "RuAl ends, before relaxing and in one cell of its face, in Ru, Al at 0.9 Å, Ru at 1.7 Å, Al at 2.6 Å", "this ZnS is the 4H polytype, with four planes of anions to a repeat"], "other_endings": ["in the same DFT with ZnS ending in another arrangement of the same planes, which ranks 0.04 J/m² behind: electron barrier 1.52 eV, hole barrier 1.93 eV, dipole −0.29 eV and work of separation 2.30 J/m², with a bare ionisation energy of 6.96 eV for ZnS and Ru–S nearest across (its joined cell's furthest atom, of S, moved 2.69 Å; less sure, for a rearranged joined cell and a rearranged bare slab)", "in the same DFT with ZnS ending in another arrangement of the same planes and RuAl ending in Al, Ru at 0.9 Å, Al at 1.7 Å, Ru at 2.6 Å, which ranks 0.52 J/m² behind: electron barrier 2.19 eV, hole barrier 1.25 eV, dipole −1.09 eV and work of separation 1.92 J/m², with a bare ionisation energy of 6.96 eV for ZnS, a bare work function of 4.62 eV for RuAl and Al–S nearest across (its joined cell's furthest atom, of Zn, moved 0.63 Å; less sure, for a rearranged bare slab)", "another pair of endings ties with the first, in this ranking or in the potential's alone, so its values could have come first"], "bonding": "shortest distance across 2.15 Å (Ru–S, the film's atom first); contacts within 1.17 times their covalent radii and 0.7 Å of both atoms' shortest: Ru–S 14.0 per nm² at 2.15–2.72 Å, Ru–Zn 18.0 per nm² at 2.63–2.89 Å, Al–Zn 2.0 per nm² at 2.70 Å", "structure": {"cell_A": [[7.592, 0.0, 0.0], [-3.796, 6.575, 0.0], [0.0, 0.0, 50.4]], "symbols": "S S S Zn Zn Zn Zn S S S S Zn Zn Zn Zn S S S S Zn Zn Zn Zn S S S S Zn Zn Zn Zn S S S S Zn Zn Zn Zn S S S S Zn Zn Zn Zn S S S S Zn Zn Zn Zn S S S S Zn Zn Zn Zn S Al Ru Al Ru Al Ru Al Ru Al Ru Al Ru Al Ru Al Ru Al Ru Al Ru Al Ru Al Ru Al Ru Al Ru Al Ru Al Ru Al Ru Al Ru Al Ru Al Ru Al Ru", "substrate_atoms": 64, "positions_from_the_learned_potential_A": [[1.86, 5.5, 7.64], [3.79, 2.16, 7.64], [-1.86, 5.51, 7.64], [3.79, 6.14, 8.57], [5.31, 3.52, 8.57], [3.8, 0.01, 8.51], [2.28, 3.52, 8.57], [-0.0, 0.02, 10.83], [-1.89, 3.28, 10.83], [3.8, 0.0, 10.86], [1.88, 3.28, 10.83], [5.68, 1.09, 11.62], [3.79, 4.39, 11.63], [1.91, 1.09, 11.62], [-0.0, 4.41, 11.62], [5.69, 1.1, 13.95], [3.8, 4.38, 13.95], [1.9, 1.1, 13.95], [0.0, 4.38, 13.95], [0.0, 0.0, 14.73], [-1.9, 3.29, 14.73], [0.0, 6.57, 14.73], [1.9, 3.29, 14.73], [0.0, 0.0, 17.05], [-1.9, 3.29, 17.05], [0.0, 6.57, 17.05], [1.9, 3.29, 17.05], [1.9, 5.48, 17.83], [3.8, 2.19, 17.83], [-1.9, 5.48, 17.83], [0.0, 2.19, 17.83], [1.9, 5.48, 20.16], [3.8, 2.19, 20.16], [-1.9, 5.48, 20.16], [0.0, 2.19, 20.16], [0.0, 0.0, 20.94], [-1.9, 3.29, 20.94], [0.0, 6.57, 20.94], [1.9, 3.29, 20.94], [0.0, 0.0, 23.27], [-1.9, 3.29, 23.27], [0.0, 6.57, 23.27], [1.9, 3.29, 23.27], [5.69, 1.1, 24.05], [3.8, 4.38, 24.05], [1.9, 1.1, 24.05], [0.0, 4.38, 24.05], [5.67, 1.09, 26.39], [3.8, 4.42, 26.39], [1.83, 1.07, 26.4], [0.08, 4.36, 26.33], [3.72, 6.57, 27.32], [-1.84, 3.33, 27.01], [-0.06, 6.52, 27.09], [1.94, 3.26, 27.16], [3.72, 6.57, 29.68], [-1.79, 3.59, 29.32], [-0.07, 6.46, 29.37], [2.01, 3.27, 29.56], [1.18, 5.0, 30.97], [4.04, 2.13, 29.46], [-1.91, 6.37, 30.96], [-0.01, 2.24, 30.05], [5.06, 1.98, 31.66], [3.98, 0.02, 42.76], [2.72, 2.21, 42.09], [1.45, 4.41, 41.23], [3.98, 0.02, 40.35], [2.71, 2.21, 39.56], [1.45, 4.41, 38.7], [3.98, 0.02, 37.87], [2.7, 2.22, 37.03], [1.45, 4.41, 36.13], [3.97, 0.01, 35.38], [2.69, 2.23, 34.52], [1.42, 4.45, 33.51], [0.14, 6.57, 32.92], [6.51, 0.33, 31.95], [0.19, 2.22, 42.76], [-1.08, 4.41, 42.09], [1.45, 0.02, 41.23], [0.18, 2.21, 40.35], [-1.09, 4.41, 39.56], [1.45, 0.02, 38.7], [0.18, 2.21, 37.87], [-1.09, 4.4, 37.02], [1.45, 0.02, 36.14], [0.18, 2.22, 35.36], [-1.08, 4.41, 34.46], [-2.31, 6.57, 33.52], [0.34, 2.23, 32.91], [2.89, 2.33, 31.97], [3.98, 4.41, 42.76], [6.51, 0.02, 42.09], [5.24, 2.22, 41.23], [3.98, 4.4, 40.35], [6.51, 0.02, 39.56], [5.24, 2.21, 38.7], [3.98, 4.41, 37.87], [6.52, 0.02, 37.03], [5.23, 2.21, 36.28], [3.98, 4.42, 35.35], [6.53, 0.02, 34.51], [5.22, 2.2, 33.82], [3.92, 4.52, 32.87], [-1.3, 3.88, 31.8]], "relaxed_positions_A": [[1.86, 5.5, 7.64], [3.79, 2.16, 7.64], [-1.86, 5.51, 7.64], [3.79, 6.14, 8.57], [5.31, 3.52, 8.57], [3.8, 0.01, 8.51], [2.28, 3.52, 8.57], [-0.0, 0.02, 10.83], [-1.89, 3.28, 10.83], [3.8, 0.0, 10.86], [1.88, 3.28, 10.83], [5.68, 1.09, 11.62], [3.79, 4.39, 11.63], [1.91, 1.09, 11.62], [-0.0, 4.41, 11.62], [5.69, 1.1, 13.95], [3.8, 4.38, 13.95], [1.9, 1.1, 13.95], [0.0, 4.38, 13.95], [0.0, 0.0, 14.73], [-1.9, 3.29, 14.73], [0.0, 6.57, 14.73], [1.9, 3.29, 14.73], [0.0, 0.0, 17.05], [-1.9, 3.29, 17.05], [0.0, 6.57, 17.05], [1.9, 3.29, 17.05], [1.9, 5.48, 17.83], [3.8, 2.19, 17.83], [-1.9, 5.48, 17.83], [0.0, 2.19, 17.83], [1.9, 5.48, 20.16], [3.8, 2.19, 20.16], [-1.9, 5.48, 20.16], [0.0, 2.19, 20.16], [0.0, 0.0, 20.94], [-1.9, 3.29, 20.94], [0.0, 6.57, 20.94], [1.9, 3.29, 20.94], [0.0, 0.0, 23.27], [-1.9, 3.29, 23.27], [0.0, 6.57, 23.27], [1.9, 3.29, 23.27], [5.69, 1.1, 24.05], [3.8, 4.38, 24.05], [1.9, 1.1, 24.05], [0.0, 4.38, 24.05], [5.68, 1.09, 26.39], [3.8, 4.4, 26.39], [1.83, 1.07, 26.4], [0.1, 4.36, 26.32], [3.73, 6.56, 27.32], [-1.83, 3.33, 27.01], [-0.05, 6.53, 27.07], [1.95, 3.25, 27.18], [3.72, 6.54, 29.69], [-1.79, 3.56, 29.31], [-0.06, 6.46, 29.34], [1.99, 3.26, 29.59], [1.17, 5.0, 30.98], [4.04, 2.12, 29.47], [-1.89, 6.36, 30.96], [-0.03, 2.21, 30.1], [5.05, 2.03, 31.71], [3.98, 0.03, 42.8], [2.71, 2.22, 42.13], [1.44, 4.41, 41.27], [3.97, 0.02, 40.39], [2.7, 2.22, 39.6], [1.44, 4.41, 38.74], [3.97, 0.02, 37.9], [2.69, 2.22, 37.06], [1.45, 4.42, 36.16], [3.97, 0.01, 35.4], [2.69, 2.24, 34.55], [1.45, 4.45, 33.55], [0.14, 6.55, 32.95], [6.47, 0.35, 31.95], [0.18, 2.22, 42.8], [-1.09, 4.41, 42.13], [1.44, 0.03, 41.27], [0.17, 2.21, 40.39], [-1.09, 4.41, 39.6], [1.44, 0.02, 38.74], [0.17, 2.22, 37.9], [-1.09, 4.42, 37.02], [1.44, 0.03, 36.16], [0.18, 2.22, 35.39], [-1.08, 4.41, 34.47], [-2.32, 6.61, 33.54], [0.32, 2.25, 32.96], [2.87, 2.31, 31.99], [3.98, 4.41, 42.8], [6.51, 0.02, 42.13], [5.24, 2.22, 41.27], [3.97, 4.41, 40.39], [6.5, 0.02, 39.6], [5.24, 2.21, 38.74], [3.97, 4.41, 37.9], [6.51, 0.02, 37.05], [5.22, 2.21, 36.32], [3.98, 4.43, 35.37], [6.53, 0.03, 34.52], [5.22, 2.22, 33.84], [3.93, 4.55, 32.88], [-1.28, 3.92, 31.86]], "largest_force_eV_per_A": 0.018}, "notes_on_the_results": {"known_limit": "Against measurements of liquid metals on crystals with a gap, this method's works of separation did worse than predicting no change. They are those of ideal, clean faces, and can be many times the measured ones, above all on diamond, SiC and nitrides. ", "warnings": ["ZnS's bare levels, and so the dipole, are those of its partly filled plane, and may be far from a real surface's. So may the line-up, where the crystals hardly bond.", "The joined cell has rearranged, moving an atom of S in ZnS by 2.7 Å, and another search could end elsewhere.", "Alone, the slab of ZnS has rearranged, moving an atom of S by 2.3 Å. Its bare levels are that slab's, and the work is measured against it."]}, "run_times": ["structure search with the learned potential PET-MAD and D3 (106 atoms): 345 s on 16 vCPUs (AMD EPYC).", "r²SCAN+rVV10 potentials and edges of a bulk crystal in our DFT code (8 atoms): 7 s on 16 vCPUs (AMD EPYC).", "HSE06 band edges of a bulk crystal in our DFT code (8 atoms): 20 s on 16 vCPUs (Intel Xeon).", "r²SCAN+rVV10 relaxation of a slab in our DFT code, 7 runs (42 to 106 atoms): 54 to 893 s each on 16 vCPUs (Intel Xeon).", "r²SCAN+rVV10 single point of a slab in our DFT code, 7 runs (42 to 106 atoms): 58 to 679 s each on 16 vCPUs (Intel Xeon)."]}